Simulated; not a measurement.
{"material": "amorphous Ge₃₇Sb₆Si₆Se₃₆.₇Te₁₄.₃", "family": "chalcogenide glasses", "design": {"Ge": 37, "As": 0, "Sb": 6, "Si": 6, "Ga": 0, "chalcogens": {"Se": 72, "Te": 28}}, "nominal_atomic_percent": {"Ge": 37, "Sb": 6, "Si": 6, "Se": 36.72, "Te": 14.28}, "method": "One small cell of this glass, which a learned potential quenched from the melt. r²SCAN-D3 in the DFT code relaxed the atoms without spin, in a cell whose volume the potential had set, and HSE06 was run on the result. A gap lies between a cell's highest filled and lowest empty levels at Γ. The gap without tail states leaves about four orbitals per hundred atoms out of each band. The formation energy is from the elements' crystals, with no correction. The quench is many orders of magnitude faster than any real melt's, and the glass has no hydrogen or pores, so a deposited film may be denser or lighter. This composition may crystallise or unmix when it is really melted. In tests r²SCAN-D3 lowered the potential's resting cells by 20 to 75 meV/atom, so the potential's structures are approximate.", "check_against_measurements": "None of these values has been checked against measurements.", "atoms_in_the_cell": {"Ge": 29, "Sb": 4, "Se": 29, "Si": 5, "Te": 11}, "shows_crystalline_order": false, "formation_energy_ev_per_atom": -0.103, "r2scan_gap_ev": 0.671, "r2scan_gap_without_tail_states_ev": 1.392, "hse06_gap_ev": 0.954, "hse06_gap_without_tail_states_ev": 1.76, "relaxation": {"converged": true, "steps": 13, "energy_change_ev": -2.224, "largest_force_left_ev_per_angstrom": 0.044}, "structure_from_the_learned_potential": {"cubic_cell_side_angstrom": 13.159, "positions_angstrom": {"Ge": [[6.154, 12.657, 6.94], [10.127, 11.205, 0.878], [0.545, 9.47, 1.008], [5.42, 11.538, 4.569], [9.221, 1.034, 3.806], [2.314, 4.24, 12.341], [8.584, 6.792, 9.235], [6.73, 5.272, 12.791], [8.282, 3.897, 11.388], [10.496, 7.076, 12.605], [4.856, 2.656, 7.724], [5.934, 7.962, 3.159], [2.3, 9.147, 2.808], [6.847, 3.039, 9.387], [9.143, 9.383, 4.085], [10.821, 10.773, 10.396], [2.426, 8.629, 6.045], [9.205, 2.129, 12.849], [12.612, 2.224, 8.282], [8.714, 6.242, 0.987], [3.559, 5.678, 1.993], [0.524, 7.293, 10.891], [8.872, 2.708, 2.037], [4.55, 8.07, 7.266], [6.211, 0.325, 1.392], [9.065, 12.684, 9.566], [1.82, 2.32, 7.115], [1.084, 3.528, 3.712], [4.95, 6.285, 9.451]], "Sb": [[8.745, 1.995, 6.259], [1.513, 11.719, 12.749], [10.403, 5.341, 10.525], [11.675, 1.815, 11.895]], "Se": [[9.715, 9.408, 12.184], [2.221, 1.719, 12.234], [3.281, 4.212, 6.778], [7.956, 0.095, 12.73], [4.415, 9.023, 1.674], [11.597, 3.018, 6.079], [11.319, 13.033, 3.846], [10.239, 1.715, 9.604], [12.521, 6.962, 7.742], [9.598, 4.867, 2.714], [11.839, 10.037, 2.331], [1.489, 1.197, 4.87], [12.626, 13.06, 7.47], [4.798, 10.074, 8.611], [11.681, 12.337, 12.29], [2.575, 10.639, 4.732], [9.923, 7.205, 5.009], [3.313, 0.89, 8.291], [12.972, 2.657, 1.757], [3.995, 11.357, 11.885], [6.004, 1.724, 5.743], [2.016, 12.7, 1.983], [7.663, 12.39, 3.222], [6.504, 2.759, 1.944], [3.292, 3.051, 2.522], [7.975, 8.406, 1.944], [12.059, 10.068, 6.192], [9.241, 8.906, 8.292], [5.557, 5.675, 3.44]], "Si": [[12.421, 0.969, 5.489], [3.315, 9.864, 10.315], [1.806, 1.695, 1.285], [0.477, 8.955, 7.431], [10.845, 8.221, 6.79]], "Te": [[12.978, 6.89, 0.405], [4.732, 3.912, 10.892], [0.913, 10.368, 9.536], [0.829, 4.687, 10.17], [1.85, 6.887, 4.098], [8.906, 12.329, 6.871], [3.195, 7.596, 11.447], [7.166, 5.312, 7.629], [6.817, 7.457, 11.112], [6.456, 9.156, 5.452], [6.456, 0.197, 9.696]]}}, "structure_relaxed_by_dft": {"cubic_cell_side_angstrom": 13.159, "positions_angstrom": {"Ge": [[6.206, 12.754, 6.722], [10.076, 11.309, 0.712], [0.626, 9.598, 1.141], [5.405, 11.778, 4.485], [9.168, 1.186, 3.779], [2.59, 4.18, 12.43], [8.691, 6.778, 9.439], [6.565, 5.372, 12.89], [8.379, 4.169, 11.642], [10.526, 7.313, 12.873], [4.77, 2.959, 7.83], [5.918, 8.037, 3.282], [2.256, 9.068, 3.031], [7.583, 3.04, 9.524], [9.183, 9.469, 4.208], [10.75, 10.741, 10.084], [2.554, 8.071, 6.262], [9.223, 2.173, 12.788], [12.507, 2.664, 8.047], [8.628, 6.372, 1.058], [3.629, 5.552, 2.221], [0.446, 7.074, 10.903], [8.935, 2.809, 1.944], [4.814, 7.371, 7.33], [6.13, 0.56, 1.27], [8.783, 12.5, 9.428], [1.703, 2.464, 7.082], [0.999, 3.417, 3.759], [4.629, 6.305, 9.737]], "Sb": [[8.663, 2.055, 6.287], [1.607, 11.761, 12.75], [10.572, 5.558, 10.841], [11.492, 1.681, 11.541]], "Se": [[9.672, 9.481, 12.038], [2.677, 1.644, 12.325], [3.105, 4.29, 6.451], [7.811, 0.264, 12.567], [4.351, 9.001, 1.795], [11.556, 3.157, 5.7], [11.221, 13.1, 3.767], [9.819, 1.633, 9.429], [12.345, 6.779, 7.768], [9.908, 4.907, 2.511], [11.755, 10.155, 2.183], [1.383, 1.139, 4.884], [12.374, 0.141, 7.522], [4.747, 9.614, 8.506], [11.65, 12.3, 12.088], [2.66, 10.237, 5.086], [9.772, 7.211, 5.062], [3.18, 1.087, 8.307], [13.137, 2.676, 1.558], [3.998, 11.181, 11.781], [6.031, 1.835, 5.714], [2.143, 12.658, 1.978], [7.613, 12.574, 3.143], [6.567, 2.924, 1.889], [3.379, 2.982, 2.768], [7.997, 8.553, 2.113], [12.147, 9.923, 6.226], [9.189, 8.906, 8.327], [5.589, 5.79, 3.788]], "Si": [[12.302, 1.011, 5.454], [3.266, 9.697, 10.22], [2.004, 1.727, 1.295], [0.494, 8.672, 7.428], [10.795, 8.162, 6.804]], "Te": [[13.118, 7.056, 0.487], [4.741, 3.933, 10.833], [0.951, 10.328, 9.366], [0.831, 4.484, 10.503], [1.6, 6.744, 4.071], [8.905, 12.34, 6.742], [3.094, 7.523, 11.587], [7.943, 5.063, 7.683], [6.687, 7.493, 11.035], [6.557, 9.447, 5.384], [6.176, 12.853, 9.379]]}}, "run_times": ["a learned potential's quench at 0.5 K/ps in LAMMPS, 4 melts to a run, 4 runs (400 atoms): 6,237 to 6,604 s each on 4 vCPUs (AMD EPYC).", "a learned potential's quench of 6 small cells in LAMMPS (78 atoms): 267 s on 4 vCPUs (AMD EPYC).", "r²SCAN-D3 relaxation, 6 runs (78 to 81 atoms): 95 to 190 s each on 16 vCPUs (AMD EPYC).", "r²SCAN-D3 single point, 6 runs (78 to 81 atoms): 13 to 15 s each on 16 vCPUs (AMD EPYC).", "HSE06 single point, 6 runs (78 to 81 atoms): 36 to 54 s each on 16 vCPUs (AMD EPYC)."]}